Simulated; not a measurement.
{"film": "amorphous In–Zn oxide (In:Zn = 1:1)", "defect": "an added H₂ molecule", "series": "H₂ molecules in amorphous In–Zn oxide (In:Zn = 1:1), from site to site", "method": "Plane-wave PAW DFT in our DFT code, at the one k-point (¼, ¼, ¼) and at the film's own fixed lattice. r²SCAN found the structures, with the middle of a smooth cutoff at 330 eV in the searches and then at 540 eV. HSE06, DD-PBE0 and HISS are single points at those structures, at 510 eV. DD-PBE0 has 1/ε∞ = 0.248 of exact exchange, by the film's calculated ε∞, and HISS is a double range-separated hybrid. An even number of electrons was relaxed without spin, and then tested for a lower magnetic state in r²SCAN, but in the hybrids only at saddles with a narrow gap. \"HSE06, relaxed\" is no single point, but has each structure converged again in HSE06. At each charge DFT relaxed starting structures about the site, and for a full shell that stayed there a learned potential proposed more. The lowest form at the site was taken, which needn't be the lowest in the cell. Where hops were searched, it then settled, step by step, into any lower minimum that it reaches with its electrons kept, either over less than 0.2 eV or, if that minimum is no hop away, by a way no higher than its lowest hop. Values are for the settled form unless they say otherwise. Only intact H₂ was searched, and a split pair may lie lower. Its turning is treated as a harmonic vibration, which is crude in a wide void. A hop moves an O or H by over 1.5 Å to another site, or changes what an H is bonded to. It keeps any trapped electrons at every minimum and saddle on its way, and in r²SCAN has a barrier back of at least 0.15 eV. Its barrier is r²SCAN's highest saddle over the start, with no zero-point energy or correction for images. Where it has several, those within 0.1 eV of that one were tested too, and some lower ones, as where its prefactor is large. Its rate adds the waiting time over any of them that lengthens the wait by a quarter or more in some method. An untested one may still be the slowest. A rate is along that one way, and counts no time in any minimum but the start. A hop's end may fall further. A single hop may be undone, so these aren't the activation energies of diffusion. Climbing-image nudged elastic bands (NEBs) ran towards the likeliest neighbouring minima. A saddle was sought at each hump, and any that converged was relaxed down both sides, until saddles, or NEBs with no hump, joined the two ends, or a few rounds had run. The lowest hops found are given, with each sort of end in turn. Rates are from harmonic transition-state theory with quantum modes and no thermal expansion, times Skodje and Truhlar's tunnelling factor for a parabolic barrier. A prefactor is one saddle's rate divided by exp(−barrier/kT), so it includes the zero-point energy, which the barrier leaves out. Every method's rate has r²SCAN's prefactor, in which any other mode within 15 cm⁻¹ of zero counts as 15. The modes are the whole cell's, at the lower cutoff. Structures and charges are r²SCAN's. In, Ga and Zn count as bonded to O within 2.65, 2.35 and 2.5 Å, and to H within 2.45, 2.2 and 2.25. A bond to O is broken or made if it passes that by 0.15 Å on both sides. Coordinates are in Å from the O, the vacant site, the H or the middle of two H.", "film's_making": "The film is modelled by 7 cubic, periodic and stoichiometric cells of 162 atoms, with no surface and no hydrogen of their own. A learned potential cooled each from a melt, at 10 K/ps from 1,900 to 700 K, at no pressure. 5 more of this film's cells were dropped for beginning to crystallise. r²SCAN relaxed the cells to zero pressure, though a cube keeps a shear stress of about 1 GPa, and aged them: it put a vacancy (neutral, and +2) or a proton at each O, or a hydride beside each metal atom, relaxed, undid that and relaxed again, and kept any form that was over 0.04 eV lower with no O–O or metal–metal bond. A wider search can still find lower ones. A sputtered or ALD film isn't made so, and its structure may differ.", "known_errors": "At 34 sites r²SCAN's search was repeated with twice the effort and another seed. Of their 50 lowest barriers, 37 stayed within 0.05 eV. The rest moved by a median of 24%, and three several-fold, mostly as the defect began in another form. At the full cutoff and with opposite finite differences, 12 hops' r²SCAN prefactors moved by 0.08 of a decade (root mean square; 20%), but the harmonic approximation itself wasn't tested. Converged again in cells eight times as large, in r²SCAN at the lower cutoff, 61 barriers moved by 0.10 eV (root mean square; 12% of their mean), and most where the defect rearranges the film widely. Nine more had saddles whose filled level lay over r²SCAN's conduction edge or within 0.3 eV of it, and at least four of those ionised. Even with their electrons kept at the defect, the nine fell by 25% on average (17% in HSE06 at those structures), and two by over 75%. At the same structures, 31 r²SCAN barriers differed in VASP by 0.05 eV (root mean square; 6%). Against the RPA at the same structures, 36 barriers of defects with H were on average 12% lower in r²SCAN, and 7 to 8% in HSE06 and DD-PBE0, while HISS's scattered by 12%. For 24 of bare vacancies, the root mean square difference was 5% in HSE06 and DD-PBE0, 10% in r²SCAN and 14% in HISS.", "lab_check": "We found no measured barrier or rate that is known to be this defect's, so these values are unchecked. Models of films' anneals and transistors' drift that were built on like calculations have missed their tests against measurements.", "cell": {"atoms": "In36 Zn36 O90", "side_Å": 12.82, "film's_density_g/cm³": 6.32}, "site": "cell 1, site 152, an O that was chosen beside its cell's widest void", "charges": [{"charge": "0", "start": {"hydrogen_is": "H₂", "hydrogen": [{"nearest_O_Å": 2.152, "other_H_Å": 0.75, "Bader_charge_e": -0.03}, {"nearest_O_Å": 2.265, "other_H_Å": 0.75, "Bader_charge_e": 0.0}]}, "search": "33 relaxations at neighbouring places, 32 NEBs and 39 saddles", "hops": [{"hop": "from H₂ to one H on metal and a hydroxyl", "saddles_on_the_way": 1, "H_moves_Å": [1.06, 1.36], "film's_change": {"furthest_move": "O by 0.62 Å", "move_over_0.5_Å": "1 O"}, "saddle": {"its_unstable_mode_moves_most": "H", "hydrogen": [{"nearest_O_Å": 2.202, "its_metals": "In at 2.18 Å (5 O)", "other_H_Å": 1.021, "Bader_charge_e": -0.41}, {"nearest_O_Å": 1.236, "next_O_Å": 2.41, "between_those_O_Å": 2.77, "nearest_O's_metals": "In at 2.15 Å (5 O), In at 2.20 Å (6 O), In at 2.23 Å (6 O)", "other_H_Å": 1.021, "Bader_charge_e": 0.39}], "atoms_within_3.5_Å_of_the_moving_H_xyz": "H 0.00 0.00 0.00; H -0.41 0.93 -0.11; O 0.55 -0.91 0.63; In 0.77 0.94 1.72; O -0.24 -1.33 -1.99; In -1.23 -2.19 0.77; O 2.08 1.90 0.31; O -2.65 -0.92 -0.50; In 1.82 -2.16 -0.72; Zn 0.96 -0.08 -2.90; Zn 1.12 2.75 -1.13; O 2.61 -0.50 -1.77; In -2.17 -0.39 -2.47; O -0.65 0.18 3.32", "imaginary_wavenumber_cm⁻¹": 1231}, "end": {"hydrogen_is": "one H on metal and a hydroxyl", "hydrogen": [{"nearest_O_Å": 2.568, "its_metals": "In at 1.81 Å (5 O)", "other_H_Å": 2.288, "Bader_charge_e": -0.42}, {"nearest_O_Å": 0.988, "next_O_Å": 1.82, "between_those_O_Å": 2.67, "nearest_O's_metals": "In at 2.23 Å (5 O), In at 2.26 Å (6 O), In at 2.29 Å (5 O)", "other_H_Å": 2.288, "Bader_charge_e": 0.6}]}, "end_over_the_start_eV": {"r²SCAN": 0.07, "HSE06": 0.02, "DD-PBE0": 0.02, "HISS": 0.09, "HSE06, relaxed": 0.02}, "barrier_eV": {"r²SCAN": 0.72, "HSE06": 0.73, "DD-PBE0": 0.74, "HISS": 0.86, "HSE06, relaxed": 0.73}, "barrier's_range_across_methods": {"eV": 0.14, "percent_of_their_mean": 19}, "zero-point_change_eV": -0.07, "rates": {"100 °C": {"prefactor_THz": 100.0, "log10_of_the_rate_per_second": {"r²SCAN": 4.3, "HSE06": 4.1, "DD-PBE0": 4.0, "HISS": 2.4, "HSE06, relaxed": 4.1}, "range_in_decades": 2.0, "H's_rate_over_D's": 5.5}, "250 °C": {"prefactor_THz": 25.0, "log10_of_the_rate_per_second": {"r²SCAN": 6.5, "HSE06": 6.3, "DD-PBE0": 6.3, "HISS": 5.1, "HSE06, relaxed": 6.3}, "range_in_decades": 1.4, "H's_rate_over_D's": 3.2}, "400 °C": {"prefactor_THz": 13.0, "log10_of_the_rate_per_second": {"r²SCAN": 7.7, "HSE06": 7.6, "DD-PBE0": 7.6, "HISS": 6.7, "HSE06, relaxed": 7.6}, "range_in_decades": 1.1, "H's_rate_over_D's": 2.6}}}, {"hop": "from H₂ to one H on metal and a hydroxyl", "saddles_on_the_way": 1, "H_moves_Å": [2.2, 1.22], "film's_change": {"furthest_move": "O by 0.74 Å", "move_over_0.5_Å": "1 O", "bonds_made": "1 In–O"}, "saddle": {"its_unstable_mode_moves_most": "H", "hydrogen": [{"nearest_O_Å": 2.249, "its_metals": "In at 2.17 Å (5 O)", "other_H_Å": 1.016, "Bader_charge_e": -0.41}, {"nearest_O_Å": 1.236, "next_O_Å": 2.24, "between_those_O_Å": 2.65, "nearest_O's_metals": "In at 2.08 Å (5 O), In at 2.20 Å (6 O), In at 2.44 Å (6 O)", "other_H_Å": 1.016, "Bader_charge_e": 0.41}], "atoms_within_3.5_Å_of_the_moving_H_xyz": "H 0.00 0.00 0.00; H -0.46 0.66 -0.62; O 0.53 -0.72 0.85; O 0.15 -1.51 -1.65; In 0.99 0.87 2.11; O -2.46 -1.04 -0.17; In -1.78 -0.35 -2.02; In -1.04 -2.23 1.13; Zn 1.22 -0.12 -2.57; O 2.25 1.82 0.65; In 2.01 -2.18 -0.44; Zn 1.36 2.71 -0.82; O 2.86 -0.52 -1.43; O -2.23 1.65 1.75; O 1.02 1.77 -2.67; O -0.54 3.24 -0.80", "imaginary_wavenumber_cm⁻¹": 1030}, "end": {"hydrogen_is": "one H on metal and a hydroxyl", "hydrogen": [{"nearest_O_Å": 2.499, "its_metals": "Zn at 1.70 Å (4 O), In at 2.05 Å (5 O), Zn at 2.22 Å (4 O)", "other_H_Å": 3.59, "Bader_charge_e": -0.46}, {"nearest_O_Å": 1.003, "next_O_Å": 1.66, "between_those_O_Å": 2.58, "nearest_O's_metals": "In at 2.12 Å (5 O), In at 2.25 Å (6 O), In at 2.54 Å (5 O)", "other_H_Å": 3.59, "Bader_charge_e": 0.62}]}, "end_over_the_start_eV": {"r²SCAN": -0.08, "HSE06": -0.11, "DD-PBE0": -0.11, "HISS": 0.0, "HSE06, relaxed": -0.18}, "barrier_eV": {"r²SCAN": 0.73, "HSE06": 0.77, "DD-PBE0": 0.77, "HISS": 0.91, "HSE06, relaxed": 0.77}, "barrier's_range_across_methods": {"eV": 0.18, "percent_of_their_mean": 23}, "zero-point_change_eV": -0.07, "rates": {"100 °C": {"prefactor_THz": 77.0, "log10_of_the_rate_per_second": {"r²SCAN": 4.0, "HSE06": 3.5, "DD-PBE0": 3.4, "HISS": 1.6, "HSE06, relaxed": 3.5}, "range_in_decades": 2.4, "H's_rate_over_D's": 4.3}, "250 °C": {"prefactor_THz": 24.0, "log10_of_the_rate_per_second": {"r²SCAN": 6.3, "HSE06": 6.0, "DD-PBE0": 5.9, "HISS": 4.6, "HSE06, relaxed": 6.0}, "range_in_decades": 1.7, "H's_rate_over_D's": 3.0}, "400 °C": {"prefactor_THz": 13.0, "log10_of_the_rate_per_second": {"r²SCAN": 7.6, "HSE06": 7.4, "DD-PBE0": 7.3, "HISS": 6.3, "HSE06, relaxed": 7.3}, "range_in_decades": 1.3, "H's_rate_over_D's": 2.5}}}, {"hop": "H₂ moves to another place", "saddles_on_the_way": 1, "H_moves_Å": [3.2, 4.07], "film's_change": {"furthest_move": "Zn by 0.46 Å", "bonds_broken": "1 Zn–O"}, "saddle": {"its_unstable_mode_moves_most": "H", "hydrogen": [{"nearest_O_Å": 1.768, "its_metals": "In at 2.41 Å (5 O)", "other_H_Å": 0.754, "Bader_charge_e": 0.07}, {"nearest_O_Å": 1.92, "its_metals": "Zn at 2.15 Å (4 O), Zn at 2.19 Å (4 O)", "other_H_Å": 0.754, "Bader_charge_e": -0.1}], "atoms_within_3.5_Å_of_the_moving_H_xyz": "H 0.00 0.00 0.00; H 0.19 0.16 0.71; O -0.59 0.60 -1.73; Zn 1.39 0.10 -1.64; Zn -2.12 0.48 -0.30; O 2.33 -0.82 -0.19; O 0.49 -0.15 2.43; O -2.27 -0.86 1.01; In 1.22 -1.92 1.34; O -1.50 2.24 0.35; In -0.53 2.70 -1.54; Zn -1.36 -0.92 2.70; In -0.64 2.44 2.19", "imaginary_wavenumber_cm⁻¹": 308}, "end": {"hydrogen_is": "H₂", "hydrogen": [{"nearest_O_Å": 2.1, "other_H_Å": 0.751, "Bader_charge_e": 0.08}, {"nearest_O_Å": 2.369, "its_metals": "Zn at 2.13 Å (4 O), Zn at 2.22 Å (4 O)", "other_H_Å": 0.751, "Bader_charge_e": -0.1}]}, "end_over_the_start_eV": {"r²SCAN": 0.39, "HSE06": 0.36, "DD-PBE0": 0.36, "HISS": 0.37, "HSE06, relaxed": 0.33}, "barrier_eV": {"r²SCAN": 1.01, "HSE06": 0.94, "DD-PBE0": 0.95, "HISS": 1.0, "HSE06, relaxed": 0.92}, "barrier's_range_across_methods": {"eV": 0.09, "percent_of_their_mean": 10}, "zero-point_change_eV": 0.02, "rates": {"100 °C": {"prefactor_THz": 9.1, "log10_of_the_rate_per_second": {"r²SCAN": -0.7, "HSE06": 0.2, "DD-PBE0": 0.2, "HISS": -0.5, "HSE06, relaxed": 0.6}, "range_in_decades": 1.3, "H's_rate_over_D's": 1.2}, "250 °C": {"prefactor_THz": 10.0, "log10_of_the_rate_per_second": {"r²SCAN": 3.3, "HSE06": 3.9, "DD-PBE0": 3.9, "HISS": 3.4, "HSE06, relaxed": 4.2}, "range_in_decades": 0.9, "H's_rate_over_D's": 1.3}, "400 °C": {"prefactor_THz": 11.0, "log10_of_the_rate_per_second": {"r²SCAN": 5.5, "HSE06": 6.0, "DD-PBE0": 6.0, "HISS": 5.6, "HSE06, relaxed": 6.2}, "range_in_decades": 0.7, "H's_rate_over_D's": 1.3}}}]}], "note_on_the_runs": "A run of rough relaxations has up to four, with the time of all and the steps of the longest.", "run_times": ["rough r²SCAN relaxations of a search, in our DFT code, 9 runs (164 atoms): 105 to 472 s each on 8 vCPUs (AMD EPYC).", "rough r²SCAN bands, with their saddles and descents, in our DFT code, 32 runs (164 atoms): 112 to 2,405 s each on 8 vCPUs (AMD EPYC, Intel Xeon).", "r²SCAN saddle search and single point, in our DFT code, 3 runs (164 atoms): 178 to 240 s each on 8 vCPUs (AMD EPYC).", "single points in HSE06, DD-PBE0, HISS, with the search for lower states, in our DFT code, 6 runs (164 atoms): 35 to 37 s each on one H200.", "HSE06 saddle search and single point, in our DFT code, 3 runs (164 atoms): 32 to 37 s each on one H200.", "r²SCAN relaxation and single point, in our DFT code, 3 runs (164 atoms): 152 to 214 s each on 8 vCPUs (AMD EPYC).", "HSE06 relaxation and single point, in our DFT code, 3 runs (164 atoms): 21 to 24 s each on one H200.", "the whole cell's rough r²SCAN force constants, by finite differences, in our DFT code, 4 runs (164 atoms): 151 to 161 s each on one H200."]}